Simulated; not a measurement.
{"material": "R-3m Bi₃Se₄(0001) on F-43m SiGe(110)", "family": "metals on semiconductors and insulators", "design": {"substrate": "SiGe", "film": "Bi3Se4", "fit": 1}, "method": "One abrupt interface between two stoichiometric slabs in vacuum, at 0 K, with the film strained to the substrate. Indices are on the axes of each space group's standard setting. Each crystal was relaxed beforehand in r²SCAN+rVV10 in VASP. The learned potential PET-MAD ranked its faces and endings, and with D3 chose the arrangement, and but for magnetic metals and some other magnets set the film's thinning and inner displacements and each slab's far face, which DFT holds as they are. r²SCAN+rVV10 in our DFT code (PAW, 480 eV, dipole correction) relaxed up to 6 Å on each side of the interface, and the same atoms of each slab alone, for up to three pairs of endings. The values are those of the pair with the highest work of separation less the cost of its two cuts, which is the potential's less what the bare slabs gain in DFT. Band edges are those of the unstrained bulk crystals in HSE06, plus any spin–orbit shift from r²SCAN in VASP, lined up by the atoms' potentials in each slab's middle, and followed to the interface along any field there.", "check_against_measurements": {"summary": "The barriers were compared with published measurements on 249 pairs, whatever face was measured and with a pair's two barriers related by its measured gap, and were 0.45 eV off for electrons and 0.53 for holes (root mean square), with the largest misses on wide gaps. Their differences between two substrates under one metal beat predicting none, though for electrons only narrowly without the gaps of over 5 eV, but those between two metals on one substrate didn't: they were 0.44 eV off against 0.38, though 70% of those measured at 0.2 eV or more had the right sign. The works were compared with those of 62 pairs, mostly from liquid drops on ceramics or glass and then raised by 28% (the median by which the solid metals' calculated surface energies exceed their liquids' measured surface tensions), and were 0.76 J/m² too high on average, most of all on nitrides, SiC and diamond, and their differences were worse than predicting none (1.04 against 0.54 J/m²). The dipole is unchecked. Where two metals' barriers were calculated to differ by 0.65 eV or more, the measured difference was typically a third of that, so a ranking of metals is the calculation's, and may not hold in real contacts. The 25 electron barriers that were calculated at 0.6 eV or less, with 1.5 eV or more for holes, were 0.5 eV too low on average. About a fifth of the library was added after this comparison: most of its magnets, ordered alloys and semimetals, every crystal of over 24 atoms, and those with Pr, Nd or a noble gas. Eleven electron barriers with those metals, seven of them Cr's, were then 0.77 eV off, or 0.43 without Cr on BN, which was 2.2 eV too low. Three more were stopped unfinished.", "properties": {"electron barrier": {"bar": "missed, with an error in a change of substrate of 0.63 eV, against a bar of 0.40 and 1.31 for predicting no change", "least_change_taken_as_resolved": "0.65 eV"}, "hole barrier": {"bar": "missed, with an error in a change of substrate of 0.80 eV, against a bar of 0.40 and 1.71 for predicting no change", "least_change_taken_as_resolved": "0.8 eV"}}, "failed": {"a barrier's change between two metals on one substrate": "an error of 0.44 eV, against a bar of 0.40 and 0.38 for predicting no change", "work of separation": "an error in a change of 1.04 J/m², against a bar of 0.45 and 0.54 for predicting no change"}}, "known_limit": "Against measurements of liquid metals on crystals with a gap, this method's works of separation did worse than predicting no change. They are those of ideal, clean faces, and can be many times the measured ones, above all on diamond, SiC and nitrides. Our DFT code often warns that a k-mesh, which is shifted off Γ, lacks the crystal's symmetry. For 107 bulk crystals with that warning, the HSE06 gaps were within 0.1 eV of VASP's. Its effect on the slabs is untested.", "warnings": ["Nothing tests how far the two crystals would react in time, or whether this interface could be grown. Other faces, endings or oxygen contents can give very different values."], "caution": "Some of these results are doubtful; see the notes after them.", "substrate": {"formula": "SiGe", "space_group": "F-43m", "lattice_lengths_A": [5.53, 5.53, 5.53], "face": "(110)", "cells_in_the_ending": 1, "outer_planes_before_relaxing": "SiGe, SiGe at 2.0 Å", "on_the_relaxed_bare_face": "each element's outermost atom lies at a depth of 0.0 Å for Ge and 0.8 Å for Si", "hse06_gap_eV": 1.01, "r2scan_rvv10_gap_without_spin_orbit_coupling_eV": 0.72, "spin_orbit_coupling_included": true, "bare_ionisation_energy_eV": 5.17, "bare_electron_affinity_eV": 4.16}, "film": {"formula": "Bi3Se4", "space_group": "R-3m", "lattice_lengths_A": [4.327, 4.327, 37.874], "face": "(0001)", "cells_in_the_ending": 1, "outer_planes_before_relaxing": "Se, Bi at 1.4 Å", "on_the_relaxed_bare_face": "each element's outermost atom lies at a depth of 0.0 Å for Se and 1.3 Å for Bi", "note": "The lattice lengths are the unstrained crystal's, and the bare levels the strained film's.", "bare_work_function_eV": 4.97}, "fit": "5 cells of Bi₃Se₄(0001) on 4 of SiGe(110), with [10-10] along [1-10], in 86.5 Å² and 139 atoms; the film is strained by +4.4% and +2.2% in the plane and −5.5% along its normal", "values": {"electron_barrier_eV": 0.8, "hole_barrier_eV": 0.2, "work_of_separation_J_per_m2": 1.4, "shortest_distance_across_A": 2.26, "interface_dipole_eV": 0.01}, "standard_errors": {}, "definitions": {"electron_barrier_eV": "The substrate's conduction edge less the Fermi level.", "hole_barrier_eV": "The Fermi level less the substrate's valence edge.", "work_of_separation_J_per_m2": "The energy to part the interface into two relaxed slabs, with the film still strained.", "shortest_distance_across_A": "The shortest distance between an atom of the substrate and one of the film.", "interface_dipole_eV": "How far joining raises the film's levels against the substrate's, from where a common vacuum level puts them."}, "search": ["the learned potential PET-MAD, with D3's dispersion, relaxed 32 placings, and has a work of separation of 1.40 J/m² for this one", "SiGe ends, before relaxing and in one cell of its face, in SiGe, SiGe at 2.0 Å", "Bi₃Se₄ ends, before relaxing and in one cell of its face, in Se, Bi at 1.4 Å", "the far face of SiGe, away from the interface, is capped with hydrogen, which the count of atoms includes"], "other_endings": [], "bonding": "shortest distance across 2.26 Å (Se–Si, the film's atom first); contacts within 1.17 times their covalent radii and 0.7 Å of both atoms' shortest: Se–Si 4.6 per nm² at 2.26–2.31 Å, Se–Ge 1.2 per nm² at 2.44 Å, Bi–Ge 3.5 per nm² at 2.76–2.83 Å", "structure": {"cell_A": [[-7.821, 0.0, 0.0], [-3.911, -11.061, 0.0], [0.0, 0.0, 48.0]], "symbols": "Ge Si Ge Si Ge Si Ge Si Ge Si Ge Si Ge Si Ge Si Ge Si Ge Si Ge Si Ge Si H H Ge Si Ge Si Ge Si Ge Si Ge Si Ge Si Ge Si Ge Si Ge Si Ge Si Ge Si Ge Si H H Ge Si Ge Si Ge Si Ge Si Ge Si Ge Si Ge Si Ge Si Ge Si Ge Si Ge Si Ge Si H H Ge Si Ge Si Ge Si Ge Si Ge Si Ge Si Ge Si Ge Si Ge Si Ge Si Ge Si Ge Si H H Se Bi Se Bi Se Bi Se Se Bi Se Bi Se Bi Se Se Bi Se Bi Se Bi Se Se Bi Se Bi Se Bi Se Se Bi Se Bi Se Bi Se", "substrate_atoms": 104, "positions_from_the_learned_potential_A": [[-5.86, -2.78, 7.96], [-3.9, -4.13, 7.94], [-7.81, -5.53, 9.88], [-5.86, -1.38, 9.88], [-5.86, -2.76, 11.83], [-7.82, -4.15, 11.83], [-7.82, -5.53, 13.79], [-5.87, -1.38, 13.79], [-5.87, -2.77, 15.74], [-7.82, -4.15, 15.74], [-7.82, -0.0, 17.7], [-5.87, -1.38, 17.7], [-5.87, -2.77, 19.65], [-7.82, -4.15, 19.65], [-7.82, -5.53, 21.61], [-5.87, -1.38, 21.61], [-5.87, -2.77, 23.56], [-7.82, -4.15, 23.56], [-7.82, -5.54, 25.5], [-5.87, -1.36, 25.49], [-5.88, -2.78, 27.38], [-7.85, -4.11, 27.41], [-7.94, -5.49, 29.31], [-5.87, -1.43, 29.31], [-5.86, -1.89, 6.71], [-3.9, -5.01, 6.74], [-1.95, -2.78, 7.96], [-7.81, -4.13, 7.94], [-3.9, -5.53, 9.88], [-1.95, -1.38, 9.88], [-1.95, -2.76, 11.83], [-3.91, -4.15, 11.83], [-3.91, -5.53, 13.79], [-1.96, -1.38, 13.79], [-1.96, -2.77, 15.74], [-3.91, -4.15, 15.74], [-3.91, -0.0, 17.7], [-1.96, -1.38, 17.7], [-1.96, -2.77, 19.65], [-3.91, -4.15, 19.65], [-3.91, -5.53, 21.61], [-1.96, -1.38, 21.61], [-1.96, -2.77, 23.56], [-3.91, -4.15, 23.56], [-3.91, -5.53, 25.55], [-1.98, -1.38, 25.52], [-1.95, -2.73, 27.5], [-3.91, -4.1, 27.5], [-3.92, -5.56, 29.4], [-1.88, -1.29, 29.43], [-1.95, -1.89, 6.71], [-7.81, -5.01, 6.74], [-5.86, -8.31, 7.96], [-3.9, -9.66, 7.94], [-7.81, -11.06, 9.88], [-5.86, -6.91, 9.88], [-5.86, -8.29, 11.83], [-7.82, -9.68, 11.83], [-3.91, 0.0, 13.79], [-5.87, -6.91, 13.79], [-5.87, -8.3, 15.74], [-7.82, -9.68, 15.74], [-7.82, -5.53, 17.7], [-5.87, -6.91, 17.7], [-5.87, -8.3, 19.65], [-7.82, -9.68, 19.65], [-3.91, 0.0, 21.61], [-5.87, -6.91, 21.61], [-5.87, -8.3, 23.56], [-7.82, -9.68, 23.56], [-7.82, -11.04, 25.55], [-5.87, -6.93, 25.55], [-5.88, -8.28, 27.56], [-7.8, -9.72, 27.57], [-3.92, -0.05, 29.56], [-5.96, -6.79, 29.47], [-5.86, -7.42, 6.71], [-3.9, -10.54, 6.74], [-9.77, -8.31, 7.96], [-7.81, -9.66, 7.94], [-11.72, -11.06, 9.88], [-9.77, -6.91, 9.88], [-9.77, -8.29, 11.83], [-3.91, -9.68, 11.83], [0.0, 0.0, 13.79], [-9.78, -6.91, 13.79], [-9.78, -8.3, 15.74], [-3.91, -9.68, 15.74], [-3.91, -5.53, 17.7], [-9.78, -6.91, 17.7], [-9.78, -8.3, 19.65], [-3.91, -9.68, 19.65], [0.0, 0.0, 21.61], [-9.78, -6.91, 21.61], [-9.78, -8.3, 23.56], [-3.91, -9.68, 23.56], [-0.02, -0.0, 25.52], [-9.77, -6.91, 25.49], [-9.76, -8.38, 27.35], [-3.92, -9.66, 27.46], [-11.65, -11.02, 29.38], [-9.83, -6.94, 29.18], [-9.77, -7.42, 6.71], [-7.81, -10.54, 6.74], [-3.04, -5.14, 41.29], [-1.74, -2.93, 39.99], [-8.23, -5.15, 38.1], [-6.91, -2.94, 36.55], [-1.68, -2.94, 35.12], [-8.35, -4.58, 31.87], [-5.93, -2.94, 31.03], [-6.95, -7.36, 41.29], [-5.65, -5.15, 39.99], [-4.32, -7.36, 38.1], [-3.0, -5.15, 36.55], [-5.54, -5.23, 35.04], [-4.03, -7.39, 33.1], [-3.37, -4.96, 31.71], [-3.04, -0.72, 41.29], [-5.65, -9.57, 39.99], [-0.41, -0.72, 38.1], [-10.82, -9.57, 36.55], [-5.57, -9.51, 35.09], [-11.13, -10.4, 32.02], [-9.71, -8.01, 31.2], [-10.86, -9.57, 41.29], [-9.56, -7.36, 39.99], [-8.23, -9.57, 38.1], [-6.91, -7.36, 36.55], [-9.49, -7.35, 35.1], [-8.04, -10.44, 32.25], [-6.26, -7.69, 31.54], [-6.95, -2.93, 41.29], [-5.65, -0.72, 39.99], [-4.32, -2.94, 38.1], [-3.0, -0.72, 36.55], [-5.66, -0.77, 35.15], [-4.13, -2.28, 33.04], [-1.55, -2.02, 31.62]], "relaxed_positions_A": [[-5.86, -2.78, 7.96], [-3.9, -4.13, 7.94], [-7.81, -5.53, 9.88], [-5.86, -1.38, 9.88], [-5.86, -2.76, 11.83], [-7.82, -4.15, 11.83], [-7.82, -5.53, 13.79], [-5.87, -1.38, 13.79], [-5.87, -2.77, 15.74], [-7.82, -4.15, 15.74], [-7.82, 0.0, 17.7], [-5.87, -1.38, 17.7], [-5.87, -2.77, 19.65], [-7.82, -4.15, 19.65], [-7.82, -5.53, 21.61], [-5.87, -1.38, 21.61], [-5.87, -2.77, 23.56], [-7.82, -4.15, 23.56], [-7.82, -5.54, 25.51], [-5.86, -1.34, 25.48], [-5.85, -2.75, 27.37], [-7.82, -4.07, 27.4], [-7.88, -5.46, 29.29], [-5.91, -1.41, 29.31], [-5.86, -1.89, 6.71], [-3.9, -5.01, 6.74], [-1.95, -2.78, 7.96], [-7.81, -4.13, 7.94], [-3.9, -5.53, 9.88], [-1.95, -1.38, 9.88], [-1.95, -2.76, 11.83], [-3.91, -4.15, 11.83], [-3.91, -5.53, 13.79], [-1.96, -1.38, 13.79], [-1.96, -2.77, 15.74], [-3.91, -4.15, 15.74], [-3.91, 0.0, 17.7], [-1.96, -1.38, 17.7], [-1.96, -2.77, 19.65], [-3.91, -4.15, 19.65], [-3.91, -5.53, 21.61], [-1.96, -1.38, 21.61], [-1.96, -2.77, 23.56], [-3.91, -4.15, 23.56], [-3.91, -5.53, 25.55], [-1.96, -1.37, 25.51], [-1.95, -2.71, 27.49], [-3.89, -4.09, 27.49], [-3.89, -5.59, 29.37], [-1.91, -1.3, 29.44], [-1.95, -1.89, 6.71], [-7.81, -5.01, 6.74], [-5.86, -8.31, 7.96], [-3.9, -9.66, 7.94], [-7.81, -11.06, 9.88], [-5.86, -6.91, 9.88], [-5.86, -8.29, 11.83], [-7.82, -9.68, 11.83], [-3.91, 0.0, 13.79], [-5.87, -6.91, 13.79], [-5.87, -8.3, 15.74], [-7.82, -9.68, 15.74], [-7.82, -5.53, 17.7], [-5.87, -6.91, 17.7], [-5.87, -8.3, 19.65], [-7.82, -9.68, 19.65], [-3.91, 0.0, 21.61], [-5.87, -6.91, 21.61], [-5.87, -8.3, 23.56], [-7.82, -9.68, 23.56], [-7.8, -11.04, 25.54], [-5.87, -6.92, 25.54], [-5.87, -8.29, 27.52], [-7.8, -9.72, 27.55], [-3.95, -0.07, 29.53], [-5.92, -6.83, 29.43], [-5.86, -7.42, 6.71], [-3.9, -10.54, 6.74], [-9.77, -8.31, 7.96], [-7.81, -9.66, 7.94], [-11.72, -11.06, 9.88], [-9.77, -6.91, 9.88], [-9.77, -8.29, 11.83], [-3.91, -9.68, 11.83], [0.0, 0.0, 13.79], [-9.78, -6.91, 13.79], [-9.78, -8.3, 15.74], [-3.91, -9.68, 15.74], [-3.91, -5.53, 17.7], [-9.78, -6.91, 17.7], [-9.78, -8.3, 19.65], [-3.91, -9.68, 19.65], [0.0, 0.0, 21.61], [-9.78, -6.91, 21.61], [-9.78, -8.3, 23.56], [-3.91, -9.68, 23.56], [-0.02, 0.01, 25.54], [-9.77, -6.92, 25.5], [-9.77, -8.4, 27.38], [-3.93, -9.69, 27.53], [-11.67, -10.99, 29.55], [-9.75, -6.9, 29.17], [-9.77, -7.42, 6.71], [-7.81, -10.54, 6.74], [-3.08, -5.11, 41.29], [-1.77, -2.9, 39.99], [-8.26, -5.11, 38.1], [-6.94, -2.9, 36.55], [-1.74, -2.92, 35.07], [-8.59, -4.97, 31.93], [-6.0, -3.03, 30.95], [-6.99, -7.32, 41.29], [-5.68, -5.11, 39.99], [-4.35, -7.33, 38.1], [-3.03, -5.11, 36.55], [-5.62, -5.12, 35.06], [-3.86, -7.91, 32.96], [-3.53, -5.1, 31.74], [-3.08, -0.69, 41.29], [-5.68, -9.54, 39.99], [-0.44, -0.69, 38.1], [-10.85, -9.54, 36.55], [-5.61, -9.5, 35.06], [-11.18, -10.89, 32.33], [-9.39, -7.78, 31.27], [-10.9, -9.53, 41.29], [-9.59, -7.32, 39.99], [-8.26, -9.54, 38.1], [-6.94, -7.33, 36.55], [-9.48, -7.33, 35.08], [-8.17, -10.42, 32.19], [-6.13, -7.88, 31.43], [-6.99, -2.9, 41.29], [-5.68, -0.69, 39.99], [-4.35, -2.9, 38.1], [-3.03, -0.69, 36.55], [-5.65, -0.75, 35.14], [-4.16, -2.35, 32.88], [-1.66, -2.23, 31.54]], "largest_force_eV_per_A": 0.026}, "notes_on_the_results": {"warnings": ["Alone, the slab of SiGe has states deep in its gap, as a face that isn't fully reconstructed does. Its bare levels, the dipole and the work may therefore be far from a real surface's, and so may the line-up where the crystals hardly bond.", "The joined cell has rearranged, moving an atom of Se in Bi₃Se₄ by 2.4 Å, and another search could end elsewhere.", "The crystals have begun to react or mix, and the values include that. These atoms have lost at least half of their shortest bonds to their own crystal, and are bonded to the other: 2 Bi of Bi₃Se₄ (from Se to Ge)."]}, "run_times": ["structure search with the learned potential PET-MAD and D3 (139 atoms): 266 s on 16 vCPUs (Intel Xeon).", "r²SCAN+rVV10 potentials and edges of a bulk crystal in our DFT code (2 atoms): 3 s on 16 vCPUs (AMD EPYC).", "HSE06 band edges of a bulk crystal in our DFT code (2 atoms): 4 s on 16 vCPUs (AMD EPYC).", "r²SCAN+rVV10 relaxation of a slab in our DFT code, 3 runs (35 to 139 atoms): 63 to 825 s each on 16 vCPUs (AMD EPYC).", "r²SCAN+rVV10 single point of a slab in our DFT code, 3 runs (35 to 139 atoms): 24 to 318 s each on 16 vCPUs (AMD EPYC)."]}